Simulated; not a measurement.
{"subject": "Diffusion of Ru in place of Al, with one Al vacancy, along the Σ3 (112)[1-10] symmetric tilt boundary of IrAl (CsCl type)", "series": ["Vacancies, alone or with a guest, diffusing along the Σ3 (112)[1-10] symmetric tilt boundary of IrAl (CsCl type), in which the moving element changes", "Diffusion of Ru in place of Al, with one Al vacancy, along grain boundaries of IrAl (CsCl type), in which the boundary changes"], "method": "Plane-wave PAW r²SCAN, at a cutoff of 570 eV, with no spin–orbit coupling, zero-point energy, tunnelling or entropy. The periodic cell has 160 sites and one defect, 9.9 Å from its images. Its size is fixed, as are the atoms at its second boundary, 12.4 Å away. The perfect crystal's cell has 128 sites, and meshes that are about as dense. The perfect crystal's lowest form was also relaxed in r²SCAN in a cell of 432 sites. That changes its lowest energy by -0.15 eV in r²SCAN, and the segregation energies count from there. PBEsol and RPBE take r²SCAN's change. The perfect crystal's barriers are still the smaller cell's. A learned potential proposed the defect's forms and the hops between them, some of several atoms at once, within about 4.5 Å of the boundary. An optimiser of ours then relaxed on r²SCAN's forces the forms that might be lowest, and the forms and saddles of the lowest routes, aiming at 0.03 eV/Å, on 4 k-points and with a Gaussian smearing of 0.25 eV. Those runs had no spin. It passed by those of the host's hops that the potential, corrected by the case's DFT results, put about 0.3 eV or more under their route's top. For some lesser hop it found only a path that stays under the route's top, and no saddle. Hops in which atoms pass from site to site in a ring round the cell, or that take an antisite about half its width from the rest of the defect, were left out. Each relaxed hop was traced from end to end, in steps that move no atom by more than about 1 Å, so a short one may have no points but its ends and its top. No frequencies were calculated. Each energy is a single point on 27 k-points, with a search for lower electronic states, extrapolated from a smearing of 0.15 eV. There the program solves a few k-points and interpolates to the rest, and the search's trials take a coarser mesh. The other methods are such single points on r²SCAN's deciding structures, on 27 k-points, scaled to their own volume of IrAl: PBEsol (360 eV, lengths × 0.9984) and RPBE (360 eV, lengths × 1.0128). Lengths, charges and moments are r²SCAN's. A route is a chain of hops that carries Ru on without end, at least partly along the named direction, and its migration barrier is its highest point over that defect's lowest form. A guest and its vacancy or extra atom travel together, within about half the cell's width, so routes on which they part are left out. Of the host's atoms only Al was sent from site to site, so forms and routes with antisites weren't sought, though any that turned up count. They could raise or lower the barrier. Each migration barrier counts from the lowest state in its own cell, so where the boundary binds the mover it can have a higher one than the crystal and still carry more.", "known_errors": "In random cases without a gap, a second search, twice as hard and on another potential, changed the easiest direction's value by 0.03 eV on average (2% of the mean value), and by over 0.1 eV in 4 of 32, and the other direction's by 0.02 eV on average (1% of the mean value), and by over 0.1 eV in 3 of 32. In tests, mostly of metals' grain boundaries, a new search in a cell of about twice the area changed the easiest direction's value by 0.15 eV on average (8% of the mean value), and by over 0.1 eV in 7 of 12, and the other direction's by 0.13 eV on average (6% of the mean value), and by over 0.1 eV in 3 of 11. One ordered boundary or interface at 0 K isn't a real one, which is more disordered and has many routes. Perfect IrAl is barely stable against vacancies, and in r²SCAN slightly unstable. ", "lab_check": "Too few measurements could be compared to pass or fail our migration barriers in conducting compounds. Such measurements disagree widely, and a film may have open gaps between its grains.", "clean_boundary": {"method": "r²SCAN", "crystal": "CsCl type", "sigma": 3, "disorientation_deg": 60.0, "energy_J_m2": 0.603, "excess_volume_A": 0.17, "work_of_separation_J_m2": 4.16, "roomiest_hole_radius_A": 1.9, "roomiest_hole_radius_in_the_bulk_A": 1.67, "repeat_in_coincidence_cells": 1, "found_by": "A search of 1,282 trials on interatomic potentials, ranked by the learned PET-MAD, varied the grains' slide, the boundary's number of atoms and its repeat, at the crystal's composition. r²SCAN relaxed the lowest candidates, and this is the lowest of those that ended soundly, or the simplest that ties with it."}, "doubts": ["Some of these results are doubtful; see the notes after them."], "structures": {"of": "Ru in place of Al, with one Al vacancy, at the boundary, relaxed in r²SCAN", "cell_A": [[8.4672, 5.1851, 0.0], [-8.4672, 5.1851, 0.0], [0.0, 0.0, 24.7844]], "boundary_at_z_A": 12.39, "symbols": "Ir Ir Ir Ir Ir Ir Ir Ir Ir Ir Ir Ir Al Al Al Al Al Al Al Al Al Al Al Al Ir Ir Ir Ir Ir Ir Ir Ir Ir Ir Ir Ir Ir Ir Ir Ir Ir Ir Ir Ir Ir Ir Ir Ir Ir Ir Ir Ir Ir Ir Ir Ir Ir Ir Ir Ir Ir Ir Ir Ir Ir Ir Ir Ir Ir Ir Ir Ir Ir Ir Ir Ir Ir Ir Ir Ir Ir Ir Ir Ir Ir Ir Ir Ir Ir Ir Ir Ir Al Al Al Al Al Al Al Al Al Al Al Al Al Al Al Al Al Al Al Al Al Al Al Al Al Al Al Al Al Al Al Al Al Al Al Al Al Al Al Al Al Al Al Al Al Al Al Al Al Al Al Al Al Al Al Al Al Al Al Al Al Al Al Al Al Al Ru", "lowest_form_A": [[-2.12, 6.96, 0.0], [-4.23, 8.66], [-4.23, 8.66, 23.42], [2.12, 1.78, 0.0], [0.0, 3.48], [0.0, 3.48, 23.42], [2.12, 6.96, 0.0], [0.0, 8.66], [0.0, 8.66, 23.42], [6.35, 6.96, 0.0], [4.23, 8.66], [4.23, 8.66, 23.42], [-2.12, 9.56, 0.0], [-4.23, 6.09, 1.33], [-4.23, 6.09, 23.45], [2.12, 4.37, 0.0], [0.0, 0.9, 1.33], [0.0, 0.9, 23.45], [2.12, 9.56, 0.0], [0.0, 6.09, 1.33], [0.0, 6.09, 23.45], [6.35, 9.56, 0.0], [4.23, 6.09, 1.33], [4.23, 6.09, 23.45], [-2.12, 5.19, 2.53], [-4.24, 6.91, 3.79], [-2.12, 8.62, 4.99], [-4.24, 5.16, 6.2], [-2.11, 6.87, 7.42], [-4.24, 8.58, 8.64], [-2.12, 10.32, 9.87], [-4.24, 6.87, 11.07], [-2.02, 8.54, 12.42], [-4.24, 7.0, 13.83], [-2.13, 10.37, 14.89], [-4.24, 8.68, 16.16], [-2.11, 6.93, 17.39], [-4.24, 5.21, 18.6], [-2.12, 8.66, 19.81], [-4.24, 6.93, 21.01], [-2.12, 5.2, 22.26], [2.12, 0.01, 2.53], [-0.0, 1.72, 3.78], [2.12, 3.44, 4.99], [-0.01, -0.03, 6.2], [2.1, 1.68, 7.42], [-0.0, 3.39, 8.61], [2.12, 5.13, 9.87], [0.03, 1.67, 11.03], [2.0, 3.35, 12.42], [-0.0, 1.72, 13.76], [2.13, 5.18, 14.89], [-0.01, 3.45, 16.17], [2.1, 1.75, 17.39], [-0.0, 0.01, 18.59], [2.12, 3.48, 19.8], [-0.0, 1.74, 21.01], [2.12, 0.02, 22.26], [2.12, 5.19, 2.53], [-0.0, 6.9, 3.78], [2.11, 8.63, 4.98], [0.0, 5.15, 6.2], [2.12, 6.87, 7.41], [-0.0, 8.58, 8.61], [2.11, 10.32, 9.86], [-0.04, 6.86, 11.03], [1.98, 8.49, 12.34], [-0.01, 6.9, 13.76], [2.12, 10.4, 14.96], [0.01, 8.64, 16.17], [2.11, 6.92, 17.36], [0.0, 5.19, 18.59], [2.12, 8.66, 19.8], [0.0, 6.93, 21.01], [2.12, 5.2, 22.26], [6.35, 5.19, 2.53], [4.23, 6.9, 3.78], [6.35, 8.62, 4.98], [4.23, 5.16, 6.2], [6.34, 6.87, 7.41], [4.23, 8.59, 8.61], [6.35, 10.32, 9.86], [4.23, 6.85, 11.02], [6.48, 8.49, 12.33], [4.23, 9.58, 13.39], [6.34, 10.41, 14.96], [4.23, 8.65, 16.16], [6.35, 6.92, 17.35], [4.23, 5.21, 18.58], [6.35, 8.66, 19.8], [4.23, 6.93, 21.0], [6.35, 5.2, 22.26], [-2.12, 7.78, 2.5], [-4.24, 9.5, 3.76], [-2.12, 6.03, 4.99], [-4.24, 7.76, 6.25], [-2.13, 9.46, 7.46], [-4.24, 6.01, 8.68], [-2.16, 7.76, 9.94], [-2.17, 5.92, 12.42], [-4.24, 9.5, 13.35], [-2.12, 7.81, 14.9], [-4.24, 6.06, 16.14], [-2.12, 9.52, 17.33], [-4.24, 7.81, 18.56], [-2.12, 6.06, 19.81], [-4.24, 9.53, 21.02], [-2.12, 7.79, 22.28], [2.12, 2.59, 2.5], [0.0, 4.32, 3.76], [2.12, 0.85, 4.99], [-0.0, 2.56, 6.21], [2.12, 4.28, 7.46], [-0.03, 0.8, 8.67], [2.16, 2.58, 9.94], [0.01, 4.27, 11.05], [2.17, 0.74, 12.42], [-0.02, 4.31, 13.72], [2.11, 2.62, 14.9], [-0.02, 0.86, 16.12], [2.12, 4.34, 17.33], [-0.01, 2.6, 18.58], [2.11, 0.88, 19.81], [0.0, 4.34, 21.03], [2.12, 2.61, 22.28], [2.12, 7.78, 2.5], [-0.0, 9.5, 3.76], [2.12, 6.03, 4.98], [-0.0, 7.74, 6.21], [2.11, 9.47, 7.44], [0.02, 5.99, 8.67], [2.11, 7.72, 9.9], [-0.02, 9.45, 11.05], [2.12, 5.94, 12.36], [0.01, 9.5, 13.72], [2.16, 7.81, 14.83], [0.02, 6.04, 16.12], [2.12, 9.52, 17.35], [0.0, 7.79, 18.58], [2.12, 6.06, 19.8], [-0.0, 9.52, 21.03], [2.12, 7.79, 22.28], [6.35, 7.78, 2.5], [4.23, 9.51, 3.76], [6.35, 6.03, 4.98], [4.23, 7.75, 6.2], [6.35, 9.47, 7.44], [4.23, 5.96, 8.7], [6.35, 7.72, 9.9], [4.23, 9.4, 11.03], [6.34, 5.93, 12.36], [6.3, 7.81, 14.82], [4.23, 6.06, 16.07], [6.34, 9.52, 17.35], [4.23, 7.8, 18.55], [6.34, 6.06, 19.8], [4.23, 9.53, 21.03], [6.35, 7.79, 22.28], [-4.24, 12.08, 13.69]], "top_of_the_easiest_route_A": [[-2.12, 6.96, 0.0], [-4.23, 8.66], [-4.23, 8.66, 23.42], [2.12, 1.78, 0.0], [0.0, 3.48], [0.0, 3.48, 23.42], [2.12, 6.96, 0.0], [0.0, 8.66], [0.0, 8.66, 23.42], [6.35, 6.96, 0.0], [4.23, 8.66], [4.23, 8.66, 23.42], [-2.12, 9.56, 0.0], [-4.23, 6.09, 1.33], [-4.23, 6.09, 23.45], [2.12, 4.37, 0.0], [0.0, 0.9, 1.33], [0.0, 0.9, 23.45], [2.12, 9.56, 0.0], [0.0, 6.09, 1.33], [0.0, 6.09, 23.45], [6.35, 9.56, 0.0], [4.23, 6.09, 1.33], [4.23, 6.09, 23.45], [-2.12, 5.22, 2.51], [-4.23, 6.95], [-2.12, 8.69, 4.96], [-4.24, 5.23, 6.18], [-2.1, 6.96, 7.36], [-4.24, 8.69, 8.61], [-2.07, 10.45, 9.74], [-4.18, 6.95, 11.04], [-2.1, 8.26, 12.51], [-4.17, 6.76, 13.78], [-2.13, 10.24, 14.93], [-4.26, 8.54, 16.21], [-2.12, 6.85, 17.43], [-4.24, 5.12, 18.6], [-2.12, 8.61, 19.82], [-4.24, 6.89, 21.02], [-2.12, 5.18, 22.27], [2.12, 0.03, 2.52], [0.0, 1.76], [2.12, 3.49, 4.97], [0.0, 0.04, 6.18], [2.12, 1.77, 7.41], [0.0, 3.5, 8.6], [2.09, 5.22, 9.87], [0.02, 1.74, 11.0], [1.95, 3.41, 12.44], [0.01, 1.61, 13.75], [2.08, 5.08, 14.93], [-0.02, 3.37, 16.18], [2.1, 1.66, 17.38], [-0.0, -0.05, 18.59], [2.11, 3.42, 19.81], [-0.0, 1.71, 21.01], [2.11, -0.0, 22.26], [2.12, 5.21, 2.52], [0.0, 6.94], [2.12, 8.68, 4.97], [0.01, 5.22, 6.18], [2.12, 6.96, 7.4], [0.01, 8.69, 8.6], [2.14, 10.4, 9.87], [-0.09, 6.93, 11.03], [2.18, 8.62, 12.38], [-0.04, 6.81, 13.78], [2.14, 10.26, 14.91], [0.01, 8.56, 16.18], [2.12, 6.85, 17.37], [-0.0, 5.13, 18.61], [2.11, 8.6, 19.81], [0.0, 6.89, 21.01], [2.12, 5.18, 22.26], [6.35, 5.22, 2.52], [4.23, 6.95], [6.35, 8.69, 4.95], [4.23, 5.23, 6.18], [6.35, 6.97, 7.37], [4.24, 8.7, 8.58], [6.37, 10.5, 9.73], [4.19, 7.07, 10.93], [6.37, 7.94, 12.41], [4.23, 6.72, 13.7], [6.34, 10.33, 15.04], [4.24, 8.54, 16.15], [6.34, 6.84, 17.38], [4.23, 5.13, 18.59], [6.34, 8.6, 19.82], [4.23, 6.89, 21.01], [6.35, 5.18, 22.26], [-2.12, 7.8, 2.49], [-4.24, 9.54, 3.75], [-2.12, 6.09, 4.96], [-4.23, 7.83, 6.22], [-2.13, 9.54, 7.4], [-4.24, 6.11, 8.64], [-2.16, 7.9, 9.91], [-3.4, 10.18, 11.72], [-4.34, 9.26, 13.82], [-2.12, 7.69, 14.96], [-4.26, 5.95, 16.17], [-2.12, 9.44, 17.34], [-4.24, 7.72, 18.61], [-2.12, 6.01, 19.84], [-4.24, 9.49, 21.04], [-2.12, 7.77, 22.29], [2.12, 2.61, 2.5], [0.0, 4.36, 3.74], [2.12, 0.9, 4.97], [0.0, 2.63, 6.2], [2.12, 4.36, 7.45], [0.04, 0.92, 8.64], [2.17, 2.66, 9.97], [-0.07, 4.33, 11.07], [2.12, 0.82, 12.39], [-0.13, 4.21, 13.7], [2.1, 2.48, 14.86], [-0.0, 0.77, 16.11], [2.1, 4.26, 17.35], [-0.01, 2.54, 18.58], [2.11, 0.82, 19.82], [-0.0, 4.3, 21.04], [2.11, 2.58, 22.29], [2.12, 7.8, 2.5], [0.0, 9.54, 3.74], [2.12, 6.08, 4.96], [0.0, 7.82, 6.19], [2.12, 9.55, 7.43], [0.04, 6.09, 8.64], [2.05, 7.81, 9.9], [-0.04, 9.54, 11.08], [2.12, 5.98, 12.36], [-0.01, 9.4, 13.73], [2.12, 7.67, 14.82], [0.0, 5.96, 16.16], [2.12, 9.44, 17.34], [0.0, 7.73, 18.59], [2.12, 6.01, 19.81], [-0.0, 9.49, 21.04], [2.12, 7.77, 22.29], [6.35, 7.8, 2.49], [4.23, 9.54, 3.74], [6.35, 6.09, 4.96], [4.24, 7.82, 6.19], [6.36, 9.55, 7.39], [4.21, 6.07, 8.66], [6.36, 7.86, 9.87], [4.32, 9.6, 11.06], [4.33, 9.35, 13.68], [6.35, 7.66, 14.9], [4.22, 5.95, 16.11], [6.34, 9.43, 17.38], [4.23, 7.72, 18.58], [6.35, 6.01, 19.82], [4.23, 9.49, 21.04], [6.35, 7.77, 22.29], [-2.12, 5.51, 12.37]]}, "notes_on_the_results": {"doubts": ["For Ru in place of Al, with one Al vacancy, at the boundary: its lowest form has an atom on another element's site, and might come apart. Such forms weren't sought systematically, so other cells may have one that was missed. The relaxed hops of its routes don't pass that form, so its barriers assume equilibrium between the forms, and leaving it may take more.", "For Ru in place of Al, with one Al vacancy, at the boundary: its route along [1-10] passes a form with an atom on another element's site, and such routes weren't sought systematically.", "For Ru in place of Al, with one Al vacancy, at the boundary: its route along [11-1] passes a form with an atom on another element's site, and such routes weren't sought systematically.", "For Ru in place of Al, with one Al vacancy, at the boundary: the final single point at its highest point along [1-10] is magnetic, which lowers it by 0.06 eV in r²SCAN, and it wasn't relaxed in that state.", "For Ru in place of Al, with one Al vacancy, at the boundary: the final single point at its highest point along [11-1] is magnetic, which lowers it by 0.18 eV in r²SCAN, and it wasn't relaxed in that state.", "For Ru in place of Al, with one Al vacancy, at the boundary: its highest hop along [11-1] moves 4 atoms at once, by 9.0 Å in all, in a cell only 9.9 Å wide, so its barrier may depend on that width."]}, "run_times": ["search for forms and paths on the learned potential PET-MAD, 2 runs (127 to 159 atoms): 46 to 845 s each on 16 vCPUs (AMD EPYC, Intel Xeon).", "r²SCAN relaxations of forms, paths and saddles in the DFT code, 18 runs (159 atoms): 11 to 179 s each on one H100.", "force constants on the learned potential PET-MAD, from which DFT's optimiser starts, 17 runs (159 atoms): 38 to 339 s each on 8 vCPUs (AMD EPYC, Intel Xeon).", "search for forms and paths on the learned potential PET-MAD, 12 runs (127 to 159 atoms): 2 to 1,859 s each on 8 vCPUs (AMD EPYC, Intel Xeon).", "r²SCAN relaxations of forms, paths and saddles in the DFT code, 6 runs (127 to 159 atoms): 232 to 9,588 s each on 8 vCPUs (AMD EPYC, AMD EPYC 9755, Intel Xeon).", "r²SCAN single point, with a search for lower electronic states, in the DFT code, 18 runs (127 to 432 atoms): 53 to 185 s each on one H100.", "PBEsol stresses of the perfect crystal, for its lattice, in the DFT code (2 atoms): 8 s on 16 vCPUs (AMD EPYC).", "PBEsol single point, with a search for lower electronic states, in the DFT code, 9 runs (127 to 160 atoms): 20 to 30 s each on one H100.", "RPBE stresses of the perfect crystal, for its lattice, in the DFT code (2 atoms): 8 s on 16 vCPUs (AMD EPYC).", "RPBE single point, with a search for lower electronic states, in the DFT code, 9 runs (127 to 160 atoms): 22 to 51 s each on one H100.", "r²SCAN single point, with a search for lower electronic states, in the DFT code, 2 runs (128 to 160 atoms): 322 to 694 s each on 16 vCPUs (AMD EPYC).", "r²SCAN relaxations of forms, paths and saddles in the DFT code (127 atoms): 2,449 s on 32 vCPUs (Intel Xeon 6975P-C).", "r²SCAN relaxation (127 atoms): 267 s on 8 vCPUs (AMD EPYC 9755).", "r²SCAN relaxation (431 atoms): 22 s on one H100."]}